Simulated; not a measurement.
{"step": "cyclo[C(C)CHCHCHCH]* + O* → cyclo[C(C)CCHCHCH]* + OH*", "face": "Rh(211)", "method": "r²SCAN+rVV10 single points in two plane-wave PAW programs, our DFT code and VASP 6.6.1 (at 600 eV, mostly on its GW or hard potentials, with real-space projectors and from a rough start in RPBE), on a saddle and the minima on its two sides, as rev-vdW-DF2 made them from a learned potential's path. They share the slab of 72 atoms, the k-mesh and the smearing. Both values are without spin, so that they can be compared. rev-vdW-DF2 found no moment at the saddle, though r²SCAN may have a lower, magnetic state. The minima needn't be the lowest states of the reactants and products, and a star marks what is adsorbed. This tests the programs, and says nothing of the functional's own error.", "bonded": {"before": "C to 4 Rh; C to 1 Rh (×5); O to 2 Rh", "top": "C to 4 Rh; C to 1 Rh (×4); C to 2 Rh; O to 2 Rh", "after": "C to 4 Rh; C to 1 Rh (×4); C to 2 Rh; O to 2 Rh"}, "top_above_the_minimum_before_it_eV": {"our DFT code": 1.06, "VASP": 1.055, "difference": "0.005 eV, 0.5% of their mean size"}, "top_above_the_minimum_after_it_eV": {"our DFT code": 0.538, "VASP": 0.535, "difference": "0.003 eV, 0.6% of their mean size"}, "run_times": ["r²SCAN+rVV10 single point on a slab in our DFT code, with a search for lower electronic states, 3 runs (83 atoms): 176 to 322 s each on 16 vCPUs (AMD EPYC)."]}